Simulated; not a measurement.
{"property": "ideal shear strength", "host": "ZnS", "host_structure": "wurtzite", "load": "shear on (0 0 0 1) along [2 -1 -1 0]", "series": ["Ideal strengths of wurtzite ZnS", "The ideal strength of wurtzite crystals in shear on (0 0 0 1) along [2 -1 -1 0]"], "definition": "The crystal's (0 0 0 1) planes, whose normal is z, are sheared evenly towards [2 -1 -1 0], which is x, with its atoms and the other five stresses relaxed. The ideal strength is the first peak of the true stress against the engineering strain, along a path that keeps the cell's periodicity and the symmetry that the load leaves. It is an upper bound for a crystal with no defects, and real ones usually fail far below it.", "method": "r²SCAN, PBEsol and RPBE each relaxed the crystal and followed its own path, in VASP 6.6.1 (a patched build), in a cell of 4 atoms with 1,536 k-points and Gaussian smearing of 0.1 eV. All values are from plane waves to 600 eV and the PAW datasets Zn_GW and S_h. Stresses were corrected for the basis's Pulay stress. An optimiser of ours relaxed whatever the load's symmetry leaves free, until what was left should change the stress by about 1% or 0.02 GPa, though a point, even the peak, can be some 6% high where the crystal is about to give way. The highest point was then nudged, within that symmetry, and relaxed again more tightly. A fall of under 2% or 0.03 GPa isn't counted as a peak. The peak is the highest calculated point, so its strain can be off by half a step, and its stress can be about 2% low. HSE06 is a single point at r²SCAN's peak, on 125 k-points. Its stress is the slope of its energy along that path, with r²SCAN's change to the finer mesh added, so it only estimates its own peak. The runs had no spin. r²SCAN's path was tested near its highest stress, and further back if it was unstable there. The test took the phonons by finite displacements (Phonopy), at the 8 wavevectors of a supercell of 32 atoms with 32 k-points, and long waves in every direction from the elastic constants under that stress. It misses instabilities at other wavevectors, and any that has healed by that strain. Wavevectors are in the conventional cell's reciprocal vectors. Gaps are those on the k-mesh. There is no spin–orbit coupling, zero-point motion or temperature.", "known_errors": "On the cases calculated so far, the main method missed its check against published measurements, most of them taken from abstracts or at second hand: a crystal's lowest limit in shear differed from the stress at an indenter's first pop-in by 38% (1.9 GPa) at the median of 22 crystals, and was the higher in 12, and the order was right in 83% of the pairs whose measurements differ by over 30%. In a sample of cases, a finer k-mesh with less smearing moved most peaks by under 1%, but several metals' by up to 7%. Where a curve pauses, the mesh can also decide whether that pause counts as the first peak, and so change the value severalfold. Single points in a second code, our DFT code, on the same structures gave most peak stresses within 2%, and all over 1 GPa within 6%. Where PBEsol's peak was estimated in the same way as HSE06's, as a test, it missed that functional's own by 1% at the median, but by over 10% in a few cases.", "peak_stress_GPa": {"r2SCAN": 6.18, "PBEsol": 5.81, "RPBE": 5.72, "HSE06": 6.25}, "agreement": "The methods span 0.53 GPa, or 9% of their mean size.", "strain_at_the_peak_percent": {"r2SCAN": 31.5, "PBEsol": 31.5, "RPBE": 31.5}, "how_the_path_ends": {"r2SCAN, PBEsol and RPBE": "The stress passes through a smooth peak."}, "earlier_instability": "In r²SCAN no tested phonon or long wave is clearly unstable at a strain of 28.0%, where the stress is 98% of its highest.", "peak_stress_over_modulus_under_this_load_r2SCAN": 0.209, "unstrained_crystal": {"space_group": "P6_3mc (186)", "conventional_cell_to_which_the_indices_refer": {"r2SCAN": {"a_ang": 3.808, "c_ang": 6.251, "gamma": 120.0}, "PBEsol": {"a_ang": 3.784, "c_ang": 6.211, "gamma": 120.0}, "RPBE": {"a_ang": 3.896, "c_ang": 6.382, "gamma": 120.0}}, "modulus_under_this_load_from_the_elastic_constants_r2SCAN_GPa": 29.6, "the_same_from_a_parabola_through_the_path's_first_three_points_r2SCAN_GPa": 29.2, "structure_r2SCAN": {"cell_ang": [[3.808, 0.0, 0.0], [-1.904, 3.298, 0.0], [0.0, 0.0, 6.251]], "atoms_ang": ["Zn 0.000 2.199 0.009", "Zn 1.904 1.099 3.134", "S 0.000 2.199 2.347", "S 1.904 1.099 5.473"]}}, "path_r2SCAN": {"columns": ["strain_percent", "stress_GPa", "energy_meV_per_atom", "volume_change_percent", "strain_along_z_percent", "the_Zn–S_bond_that_stretches_most_ang", "gap_eV"], "rows": ["0.0 | 0.0 | 0.0 | 0.0 | 0.0 | 2.338 | 2.76", "1.4 | 0.41 | 0.3 | 0.0 | 0.0 | 2.338 | 2.75", "3.5 | 1.02 | 2.2 | 0.0 | 0.0 | 2.34 | 2.71", "7.0 | 2.04 | 8.8 | -0.2 | 0.0 | 2.343 | 2.62", "10.5 | 2.98 | 19.7 | -0.3 | 0.0 | 2.349 | 2.52", "14.0 | 3.83 | 34.5 | -0.6 | 0.0 | 2.357 | 2.43", "17.5 | 4.58 | 53.0 | -0.9 | -0.1 | 2.368 | 2.34", "21.0 | 5.21 | 74.6 | -1.4 | -0.2 | 2.379 | 2.26", "24.5 | 5.69 | 98.8 | -1.9 | -0.3 | 2.393 | 2.19", "28.0 | 6.03 | 124.9 | -2.5 | -0.5 | 2.409 | 2.13", "31.5 | 6.18 | 152.4 | -3.1 | -0.8 | 2.427 | 2.09", "35.0 | 6.15 | 180.1 | -3.9 | -1.0 | 2.448 | 2.06", "38.5 | 5.79 | 207.2 | -4.8 | -1.4 | 2.467 | 1.98"]}, "tests_of_stability_r2SCAN": {"columns": ["strain_percent", "lowest_phonon", "stiffness_of_the_softest_long_wave_GPa"], "rows": ["28.0 | 1.08 THz at q = (0, 0, 0.5) | 7.1"]}, "path_PBEsol_strain_percent_and_stress_GPa": "0.0 0.0; 1.4 0.4; 3.5 1.0; 7.0 1.96; 10.5 2.87; 14.0 3.69; 17.5 4.41; 21.0 4.99; 24.5 5.44; 28.0 5.73; 31.5 5.81; 35.0 5.71; 38.5 5.21", "path_RPBE_strain_percent_and_stress_GPa": "0.0 0.0; 1.4 0.38; 3.5 0.94; 7.0 1.85; 10.5 2.71; 14.0 3.5; 17.5 4.19; 21.0 4.77; 24.5 5.23; 28.0 5.56; 31.5 5.72; 35.0 5.7; 38.5 5.5", "at_the_highest_stress_r2SCAN": {"space_group": "Cc (9)", "stresses_xx_yy_zz_yz_xz_xy_GPa_tension_positive": [0.02, 0.01, 0.01, 0.0, 6.18, 0.0], "bonds_in_the_cell_with_their_lengths_unstrained_and_here_ang": ["2 Zn–S: 2.34 to 2.43", "2 Zn–S: 2.34 to 2.41", "4 Zn–S: 2.34 to 2.31"], "structure": {"cell_ang": [[3.631, 0.0, 0.0], [-1.815, 3.376, 0.0], [1.969, 0.0, 6.203]], "atoms_ang": ["Zn -0.089 2.197 0.051", "Zn 2.711 1.180 3.153", "S 0.832 2.412 2.287", "S 3.631 0.965 5.388"]}}, "gaps_there_on_HSE06's_mesh_eV": {"HSE06": 2.69, "r2SCAN": 2.09}, "run_times": ["r²SCAN relaxation of the crystal, in VASP (4 atoms): 307 s on 16 vCPUs (Intel Xeon).", "r²SCAN relaxations along the path, in VASP, 3 runs (4 atoms): 1,210 to 1,427 s each on 16 vCPUs (AMD EPYC).", "HSE06 single point at the peak, in VASP (4 atoms): 893 s on 32 vCPUs (AMD EPYC).", "r²SCAN single point at the peak, in VASP (4 atoms): 35 s on 16 vCPUs (Intel Xeon).", "r²SCAN phonons and stiffness of the unstrained crystal, in VASP (32 atoms): 4,164 s on 32 vCPUs (AMD EPYC).", "r²SCAN phonons and stiffness of the strained crystal, in VASP (32 atoms): 8,331 s on 32 vCPUs (AMD EPYC).", "PBEsol relaxation of the crystal, in VASP (4 atoms): 61 s on 16 vCPUs (Intel Xeon).", "PBEsol relaxations along the path, in VASP (4 atoms): 773 s on 16 vCPUs (Intel Xeon).", "RPBE relaxation of the crystal, in VASP (4 atoms): 58 s on 16 vCPUs (Intel Xeon).", "RPBE relaxations along the path, in VASP (4 atoms): 936 s on 16 vCPUs (AMD EPYC)."]}